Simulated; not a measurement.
{"film": "amorphous InGaZnO₄ of low density (5.24 g/cm³)", "defect": "one H in an oxygen vacancy", "series": "Single H atoms in oxygen vacancies in amorphous InGaZnO₄ of low density (5.24 g/cm³), from site to site", "method": "Plane-wave PAW DFT in our DFT code, at the one k-point (¼, ¼, ¼) and at the film's own fixed lattice. r²SCAN found the structures, with the middle of a smooth cutoff at 330 eV in the searches and then at 540 eV. HSE06, DD-PBE0 and HISS are single points at those structures, at 510 eV. DD-PBE0 has 1/ε∞ = 0.307 of exact exchange, by the film's calculated ε∞, and HISS is a double range-separated hybrid. An even number of electrons was relaxed without spin, and then tested for a lower magnetic state in r²SCAN, but in the hybrids only at saddles with a narrow gap. \"HSE06, relaxed\" is no single point, but has each structure converged again in HSE06. At each charge DFT relaxed starting structures about the site, and for a full shell that stayed there a learned potential proposed more. The lowest form at the site was taken, which needn't be the lowest in the cell. Where hops were searched, it then settled, step by step, into any lower minimum that it reaches with its electrons kept, either over less than 0.2 eV or, if that minimum is no hop away, by a way no higher than its lowest hop. Values are for the settled form unless they say otherwise. Only forms with the H on metal were searched, and a hydroxyl beside trapped electrons may lie lower. Further electrons count as the defect's if a metal within 4.2 Å of the H has a good share of them, so their trap may be a new bond beside it. Some starts at −1 moved metals or an O by 1 to 3 Å to make room for one, and how fast such a form arises is unknown. The learned potential followed up only the first round of those starts, and only where that gave a new or lower form. A hop moves an O or H by over 1.5 Å to another site, or changes what an H is bonded to. It keeps any trapped electrons at every minimum and saddle on its way, and in r²SCAN has a barrier back of at least 0.15 eV. Its barrier is r²SCAN's highest saddle over the start, with no zero-point energy or correction for images. Where it has several, those within 0.1 eV of that one were tested too, and some lower ones, as where its prefactor is large. Its rate adds the waiting time over any of them that lengthens the wait by a quarter or more in some method. An untested one may still be the slowest. A rate is along that one way, and counts no time in any minimum but the start. A hop's end may fall further. A single hop may be undone, so these aren't the activation energies of diffusion. Climbing-image nudged elastic bands (NEBs) ran towards the likeliest neighbouring minima. A saddle was sought at each hump, and any that converged was relaxed down both sides, until saddles, or NEBs with no hump, joined the two ends, or a few rounds had run. The lowest hops found are given, with each sort of end in turn. Rates are from harmonic transition-state theory with quantum modes and no thermal expansion, times Skodje and Truhlar's tunnelling factor for a parabolic barrier. A prefactor is one saddle's rate divided by exp(−barrier/kT), so it includes the zero-point energy, which the barrier leaves out. Every method's rate has r²SCAN's prefactor, in which any other mode within 15 cm⁻¹ of zero counts as 15. The modes are the whole cell's, at the lower cutoff. Structures and charges are r²SCAN's. In, Ga and Zn count as bonded to O within 2.65, 2.35 and 2.5 Å, and to H within 2.45, 2.2 and 2.25. A bond to O is broken or made if it passes that by 0.15 Å on both sides. Coordinates are in Å from the O, the vacant site, the H or the middle of two H.", "film's_making": "The film is modelled by 8 cubic, periodic and stoichiometric cells of 168 atoms, with no surface and no hydrogen of their own. A learned potential cooled each from a melt, at 10 K/ps from 1,900 to 700 K, in a swollen box that it then released, which left it less dense, with wider voids. r²SCAN relaxed the cells to zero pressure, though a cube keeps a shear stress of about 1 GPa, and aged them: it put a vacancy (neutral, and +2) or a proton at each O, or a hydride beside each metal atom, relaxed, undid that and relaxed again, and kept any form that was over 0.04 eV lower with no O–O or metal–metal bond. A wider search can still find lower ones. A sputtered or ALD film isn't made so, and its structure may differ.", "known_errors": "At 34 sites r²SCAN's search was repeated with twice the effort and another seed. Of their 50 lowest barriers, 37 stayed within 0.05 eV. The rest moved by a median of 24%, and three several-fold, mostly as the defect began in another form. At the full cutoff and with opposite finite differences, 12 hops' r²SCAN prefactors moved by 0.08 of a decade (root mean square; 20%), but the harmonic approximation itself wasn't tested. Converged again in cells eight times as large, in r²SCAN at the lower cutoff, 61 barriers moved by 0.10 eV (root mean square; 12% of their mean), and most where the defect rearranges the film widely. Nine more had saddles whose filled level lay over r²SCAN's conduction edge or within 0.3 eV of it, and at least four of those ionised. Even with their electrons kept at the defect, the nine fell by 25% on average (17% in HSE06 at those structures), and two by over 75%. At the same structures, 31 r²SCAN barriers differed in VASP by 0.05 eV (root mean square; 6%). Against the RPA at the same structures, 36 barriers of defects with H were on average 12% lower in r²SCAN, and 7 to 8% in HSE06 and DD-PBE0, while HISS's scattered by 12%. For 24 of bare vacancies, the root mean square difference was 5% in HSE06 and DD-PBE0, 10% in r²SCAN and 14% in HISS.", "lab_check": "We found no measured barrier or rate that is known to be this defect's, so these values are unchecked. Models of films' anneals and transistors' drift that were built on like calculations have missed their tests against measurements.", "cell": {"atoms": "In24 Ga24 Zn24 O96", "side_Å": 13.43, "film's_density_g/cm³": 5.24}, "site": "cell 1, site 110 (InGaZn), an O that was chosen at random, apart from its cell's others", "charges": [{"charge": "+1", "start": {"vacant_O_site_in_the_perfect_film": {"its_metals_(and_how_many_O_each_has)": "Ga at 1.82 Å (4 O), Zn at 1.90 Å (4 O), In at 2.11 Å (4 O)", "Bader_charge_e": -1.32, "electron's_potential_energy_over_the_mean_at_O_eV": 0.11}, "hydrogen_is": "H on metal", "hydrogen": [{"nearest_O_Å": 2.685, "its_metals": "Ga at 1.62 Å (3 O), Zn at 1.73 Å (3 O)", "Bader_charge_e": -0.45}]}, "search": "36 relaxations at neighbouring places, 20 NEBs and 33 saddles", "hops": [{"hop": "from H on metal to a hydroxyl", "saddles_on_the_way": 1, "H_moves_Å": [4.0], "film's_change": {"furthest_move": "Zn by 0.76 Å", "move_over_0.5_Å": "1 Zn and 1 O", "bonds_broken": "1 Zn–O", "bonds_made": "1 Zn–O"}, "saddle": {"its_unstable_mode_moves_most": "H", "hydrogen": [{"nearest_O_Å": 1.551, "its_metals": "Zn at 1.74 Å (3 O), Ga at 1.79 Å (3 O)", "Bader_charge_e": -0.13}], "atoms_within_3.5_Å_of_the_moving_H_xyz": "H 0.00 0.00 0.00; O 0.27 -1.15 -1.01; Zn -1.18 1.25 -0.27; Ga 0.81 0.51 1.51; Ga 1.85 -1.72 -0.33; O 2.13 -0.78 1.23; O -1.42 1.01 -2.15; O 1.71 2.18 1.47; In -0.08 -0.85 -3.02; O -3.01 0.92 0.44; O 0.28 0.08 3.21", "imaginary_wavenumber_cm⁻¹": 920}, "end": {"hydrogen_is": "a hydroxyl", "hydrogen": [{"nearest_O_Å": 0.966, "next_O_Å": 2.78, "between_those_O_Å": 2.98, "nearest_O's_metals": "Ga at 1.88 Å (4 O), In at 2.18 Å (5 O)", "Bader_charge_e": 0.6}], "trapped_electrons": {"of_the_highest_filled_level": "Ga with 3 O has 21% (and gains 0.69 e), Zn with 3 O has 20% (and gains 0.48 e)", "closest_of_those_metals": "Ga–Zn at 2.49 Å, against 3.25 in the perfect film"}}, "end_over_the_start_eV": {"r²SCAN": -0.4, "HSE06": -0.46, "DD-PBE0": -0.4, "HISS": -0.32, "HSE06, relaxed": -0.45}, "barrier_eV": {"r²SCAN": 0.99, "HSE06": 1.0, "DD-PBE0": 1.06, "HISS": 1.11, "HSE06, relaxed": 0.99}, "barrier's_range_across_methods": {"eV": 0.12, "percent_of_their_mean": 12}, "zero-point_change_eV": -0.06, "rates": {"100 °C": {"prefactor_THz": 200.0, "log10_of_the_rate_per_second": {"r²SCAN": 0.9, "HSE06": 0.7, "DD-PBE0": 0.0, "HISS": -0.7, "HSE06, relaxed": 0.9}, "range_in_decades": 1.7, "H's_rate_over_D's": 2.5}, "250 °C": {"prefactor_THz": 110.0, "log10_of_the_rate_per_second": {"r²SCAN": 4.5, "HSE06": 4.4, "DD-PBE0": 3.9, "HISS": 3.3, "HSE06, relaxed": 4.5}, "range_in_decades": 1.2, "H's_rate_over_D's": 1.9}, "400 °C": {"prefactor_THz": 86.0, "log10_of_the_rate_per_second": {"r²SCAN": 6.5, "HSE06": 6.4, "DD-PBE0": 6.0, "HISS": 5.6, "HSE06, relaxed": 6.5}, "range_in_decades": 0.9, "H's_rate_over_D's": 1.7}}}, {"hop": "H moves among the metals", "saddles_on_the_way": 3, "H_moves_Å": [3.45], "film's_change": {"furthest_move": "O by 3.07 Å", "move_over_0.5_Å": "6 O, 2 In and 1 Zn", "bonds_broken": "3 In–O, 1 Ga–O and 2 Zn–O", "bonds_made": "1 In–O, 2 Ga–O and 2 Zn–O"}, "saddle": {"its_unstable_mode_moves_most": "O", "hydrogen": [{"nearest_O_Å": 2.748, "its_metals": "In at 1.81 Å (3 O), Zn at 1.92 Å (3 O)", "Bader_charge_e": -0.4}], "moving_O's_metals": "Ga at 1.85 Å (4 O), In at 2.09 Å (3 O), In at 2.38 Å (6 O)", "atoms_within_3.5_Å_of_the_moving_O_xyz": "O 0.00 0.00 0.00; Ga 1.42 -1.10 0.44; In 0.77 1.37 -1.37; In -1.08 -0.66 2.01; O 0.38 -2.09 1.56; Zn -2.25 1.21 -0.89; O -2.48 0.62 0.89; H 0.84 0.10 -2.65; Zn -0.68 -1.06 -2.48; O 2.68 0.24 0.76; O -2.45 -0.71 -1.69; O -0.98 2.38 -1.73; O 2.39 -2.18 -0.70", "imaginary_wavenumber_cm⁻¹": 66}, "end": {"hydrogen_is": "H on metal", "hydrogen": [{"nearest_O_Å": 3.036, "its_metals": "In at 1.72 Å (3 O)", "Bader_charge_e": -0.32}]}, "end_over_the_start_eV": {"r²SCAN": -0.43, "HSE06": -0.6, "DD-PBE0": -0.64, "HISS": -0.68, "HSE06, relaxed": -0.59}, "barrier_eV": {"r²SCAN": 1.0, "HSE06": 0.97, "DD-PBE0": 0.99, "HISS": 1.05, "HSE06, relaxed": 0.97}, "barrier's_range_across_methods": {"eV": 0.08, "percent_of_their_mean": 8}, "zero-point_change_eV": -0.04, "other_saddles_that_slow_it": [{"over_r²SCAN's_highest_eV": {"r²SCAN": -0.02, "HSE06": 0.0, "DD-PBE0": -0.01, "HISS": -0.03}, "imaginary_wavenumber_cm⁻¹": 29, "zero-point_change_eV": -0.02, "prefactor_THz": {"100 °C": 18.0, "250 °C": 16.0, "400 °C": 15.0}}], "rates": {"100 °C": {"prefactor_THz": 150.0, "log10_of_the_rate_per_second": {"r²SCAN": -0.1, "HSE06": 0.2, "DD-PBE0": -0.1, "HISS": -0.6, "HSE06, relaxed": 0.2}, "range_in_decades": 0.8, "H's_rate_over_D's": 1.2}, "250 °C": {"prefactor_THz": 130.0, "log10_of_the_rate_per_second": {"r²SCAN": 3.7, "HSE06": 3.9, "DD-PBE0": 3.7, "HISS": 3.3, "HSE06, relaxed": 3.9}, "range_in_decades": 0.6, "H's_rate_over_D's": 1.1}, "400 °C": {"prefactor_THz": 120.0, "log10_of_the_rate_per_second": {"r²SCAN": 5.8, "HSE06": 5.9, "DD-PBE0": 5.8, "HISS": 5.5, "HSE06, relaxed": 5.9}, "range_in_decades": 0.4, "H's_rate_over_D's": 1.1}}, "notes": ["Its rates, and H's over D's (in r²SCAN), count the other saddle given too, while the barrier and the prefactor beside them are those of r²SCAN's highest alone. A height over it is from single points at both saddles, as the search left them, with spin tested only at a narrow gap. Relaxed HSE06 takes HSE06's."]}, {"hop": "from H on metal to a hydroxyl", "saddles_on_the_way": 1, "H_moves_Å": [2.55], "film's_change": {"furthest_move": "Zn by 1.03 Å", "move_over_0.5_Å": "4 Zn, 7 O and 2 In", "bonds_broken": "2 In–O and 1 Zn–O", "bonds_made": "1 In–O and 2 Zn–O"}, "saddle": {"its_unstable_mode_moves_most": "H", "hydrogen": [{"nearest_O_Å": 1.396, "next_O_Å": 2.73, "between_those_O_Å": 3.19, "nearest_O's_metals": "Zn at 1.98 Å (4 O), In at 2.18 Å (5 O), In at 2.21 Å (5 O)", "its_metals": "Zn at 1.85 Å (3 O), Ga at 2.15 Å (3 O)", "Bader_charge_e": 0.05}], "atoms_within_3.5_Å_of_the_moving_H_xyz": "H 0.00 0.00 0.00; O -0.58 1.27 -0.06; Zn -0.47 -1.60 -0.80; Ga 1.31 -1.28 1.12; Zn -2.27 0.55 0.69; In 0.80 1.79 1.54; O -2.37 -1.37 -0.04; O 2.39 0.28 1.33; O -0.97 -1.20 -2.64; O -2.17 0.10 2.51; In -1.75 2.39 -1.56; O 0.52 0.82 3.32; O 0.80 -1.98 2.75", "imaginary_wavenumber_cm⁻¹": 1316}, "end": {"hydrogen_is": "a hydroxyl", "hydrogen": [{"nearest_O_Å": 1.007, "next_O_Å": 1.73, "between_those_O_Å": 2.71, "nearest_O's_metals": "Zn at 2.02 Å (4 O), In at 2.24 Å (4 O), In at 2.30 Å (6 O)", "Bader_charge_e": 0.61}], "trapped_electrons": {"of_the_highest_filled_level": "Zn with 3 O has 19% (and gains 0.49 e), Ga with 3 O has 18% (and gains 0.67 e)", "closest_of_those_metals": "Zn–Ga at 2.44 Å, against 3.25 in the perfect film"}}, "end_over_the_start_eV": {"r²SCAN": 0.2, "HSE06": 0.2, "DD-PBE0": 0.33, "HISS": 0.51, "HSE06, relaxed": 0.19}, "barrier_eV": {"r²SCAN": 1.3, "HSE06": 1.43, "DD-PBE0": 1.55, "HISS": 1.77, "HSE06, relaxed": 1.43}, "barrier's_range_across_methods": {"eV": 0.47, "percent_of_their_mean": 31}, "zero-point_change_eV": -0.11, "rates": {"100 °C": {"prefactor_THz": 530.0, "log10_of_the_rate_per_second": {"r²SCAN": -2.9, "HSE06": -4.5, "DD-PBE0": -6.2, "HISS": -9.2, "HSE06, relaxed": -4.6}, "range_in_decades": 6.3, "H's_rate_over_D's": 4.9}, "250 °C": {"prefactor_THz": 120.0, "log10_of_the_rate_per_second": {"r²SCAN": 1.5, "HSE06": 0.3, "DD-PBE0": -0.8, "HISS": -3.0, "HSE06, relaxed": 0.3}, "range_in_decades": 4.5, "H's_rate_over_D's": 2.4}, "400 °C": {"prefactor_THz": 68.0, "log10_of_the_rate_per_second": {"r²SCAN": 4.1, "HSE06": 3.2, "DD-PBE0": 2.2, "HISS": 0.6, "HSE06, relaxed": 3.1}, "range_in_decades": 3.5, "H's_rate_over_D's": 2.0}}}]}], "note_on_the_runs": "A run of rough relaxations has up to four, with the time of all and the steps of the longest.", "run_times": ["rough r²SCAN relaxations of a search, in our DFT code, 9 runs (168 atoms): 452 to 818 s each on 8 vCPUs (AMD EPYC, Intel Xeon).", "rough r²SCAN bands, with their saddles and descents, in our DFT code, 20 runs (168 atoms): 500 to 2,146 s each on 8 vCPUs (AMD EPYC).", "r²SCAN saddle search and single point, in our DFT code, 3 runs (168 atoms): 338 to 392 s each on 8 vCPUs (AMD EPYC).", "single points in HSE06, DD-PBE0, HISS, with the search for lower states, in our DFT code, 6 runs (168 atoms): 38 to 41 s each on one H200.", "HSE06 saddle search and single point, in our DFT code, 3 runs (168 atoms): 32 to 82 s each on one H200.", "r²SCAN relaxation and single point, in our DFT code, 3 runs (168 atoms): 262 to 362 s each on 8 vCPUs (AMD EPYC).", "HSE06 relaxation and single point, in our DFT code, 3 runs (168 atoms): 27 to 32 s each on one H200.", "the whole cell's rough r²SCAN force constants, by finite differences, in our DFT code, 4 runs (168 atoms): 168 to 193 s each on one H200.", "the whole cell's rough r²SCAN force constants, by finite differences, in our DFT code (168 atoms): 184 s on one H100.", "single points in r²SCAN, HSE06, DD-PBE0, HISS, with the search for lower states, in our DFT code, 2 runs (168 atoms): 47 to 69 s each on one H100."]}